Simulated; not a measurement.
{"formula": "CuCoSiS4", "space_group": "Imma", "property": "orbital make-up of the electronic states", "method": {"name": "r²SCAN, with Löwdin's projections of the states", "program": "our DFT code", "known_error": "In our tests on 61 crystals, our DFT code and VASP agreed within 0.05 eV on a centre and 1 point on a share nine times in ten, but another choice of orbitals often changes a share by 10 to 60% of itself, and typically moves a centre by 0.1 eV, or by 0.3 for an early metal's d and 0.7 for a metal's p."}, "notes": ["Our DFT code projects the states on free atoms' orbitals, made orthogonal by Löwdin's method, and our own script averages over energy, so counts and shares are approximate.", "A shell's centre is the mean energy of the middle 80% of its filled states, over all its element's atoms, and its marks are the means around their 10% and 90% points. Its count includes its share of the bonds, so a formally empty shell has one too.", "Energies are from the valence-band top, and states are counted down to −12 eV, or −17 for Si 3p and S 3p. A shell may have gaps between its marks, so its centre is a mean and needn't be a level. Weight in a distant band can pull a mark far out, and the centre too.", "The shares of the highest filled and the lowest empty state are means over any states that are degenerate with them. Those within 0.3 eV can differ, since a flatter band nearby can outweigh that state.", "The rest of the states lies in shells that aren't named, such as most elements' outer s, or in no orbital, as between the atoms. Most metals' empty p shells aren't projected on, so their neighbours' counts and shares take in part of that weight.", "The remaining notes are on the crystal's structure and ground state.", "r²SCAN puts Cu's and Ag's filled d levels too high, so such a compound's gap is typically 0.6 to 1.1 eV too narrow, and can close."], "structure": {"cell": {"a": 6.801, "b": 6.753, "c": 9.481}, "sites": [["Cu", "4e", 0, 0.25, 0.6308], ["Co", "4c", 0.25, 0.25, 0.25], ["Si", "4a", 0, 0, 0], ["S", "8h", 0, 0.0261, 0.2392], ["S", "8i", 0.2664, 0.25, 0.489]], "relaxed_in": "r²SCAN", "starting_structure": "a guess, made by putting other elements into a known structure and scaling its cell"}, "values": {"filled_shells": {"Cu 3d": {"electrons_per_atom": 9.7, "centre_eV": -2.31, "lower_mark_eV": -4.2, "upper_mark_eV": -0.9}, "Co 3d": {"electrons_per_atom": 7.7, "centre_eV": -2.09, "lower_mark_eV": -4.5, "upper_mark_eV": -1.0}, "Si 3p": {"electrons_per_atom": 2.2, "centre_eV": null, "lower_mark_eV": null, "upper_mark_eV": -2.6}, "S 3p": {"electrons_per_atom": 4.6, "centre_eV": -4.18, "lower_mark_eV": -7.1, "upper_mark_eV": -1.2}}, "shares_within_0.3_eV_of_the_valence_band_top_percent": {"S 3p": 60, "Cu 3d": 29, "Co 3d": 5, "Si 3p": 2, "the rest": 4}, "shares_within_0.3_eV_of_the_conduction_band_bottom_percent": {"Co 3d": 55, "S 3p": 29, "Cu 3d": 4, "Si 3p": 1, "the rest": 11}, "shares_of_the_highest_filled_state_percent": {"S 3p": 66, "Cu 3d": 29, "Si 3p": 3, "Co 3d": 1, "the rest": 2}, "shares_of_the_lowest_empty_state_percent": {"Co 3d": 58, "S 3p": 23, "Cu 3d": 5, "Si 3p": 1, "the rest": 13}}, "ground_state": {"method": "r²SCAN", "program": "our DFT code", "energy_above_hull_meV_per_atom": 0, "magnetic_order": "none"}, "notes_on_the_results": {"notes": ["Part of Si 3p lies far down, among the s bands, which pull its lower mark down to −14.7 eV, and can pull its centre too, which comes out at −7.94 eV, so neither is given as a value."]}, "run_times": {"this_property": ["Our DFT code, r²SCAN single point with density of states (14 atoms, 6×6×6 k-mesh, 12×12×12 k-mesh for the density of states): 28 s on 16 vCPUs (AMD EPYC)."]}}